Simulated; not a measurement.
{"material": "P-3m1 Pr₂O₂S(01-11) on R-3m MgCN₂(01-12)", "family": "junctions of semiconductors and insulators", "design": {"substrate": "MgCN2", "film": "Pr2O2S", "fit": 1}, "method": "One abrupt interface between two stoichiometric slabs in vacuum, at 0 K, with the film strained to the substrate. Indices are on the axes of each space group's standard setting. Each crystal was relaxed beforehand in r²SCAN+rVV10 in VASP. The learned potential PET-MAD ranked its faces and endings, and with D3 chose the arrangement, and but for magnetic metals and some other magnets set the film's thinning and inner displacements and each slab's far face, which DFT holds as they are. r²SCAN+rVV10 in our DFT code (PAW, 480 eV, dipole correction) relaxed up to 6 Å on each side of the interface, and the same atoms of each slab alone, for up to three pairs of endings. The values are those of the pair with the highest work of separation less the cost of its two cuts, which is the potential's less what the bare slabs gain in DFT. Band edges are those of the unstrained bulk crystals in HSE06, plus any spin–orbit shift from r²SCAN in VASP, lined up by the atoms' potentials in each slab's middle, and followed to the interface along any field there.", "check_against_measurements": {"summary": "The valence offsets were compared with published measurements on 103 pairs, whatever face was measured, and the conduction offsets on 40, many of them derived from measured gaps. They were 0.91 and 0.93 eV off (root mean square). Half of the valence offsets were within 0.38 eV, but 19 missed by over 1 eV, and the worst by 3.9 eV. Sorted afterwards, those with a face that is said to be made neutral by a partly filled plane, or with a warning of a field, did no better than predicting no change, and those with a gap of over 6 eV were about 1.2 eV off. The work and the dipole are unchecked. About a fifth of the library was added after this comparison: most of its magnets, ordered alloys and semimetals, every crystal of over 24 atoms, and those with Pr, Nd or a noble gas.", "properties": {"valence offset": {"bar": "missed, with a mean error in a change of 0.92 eV, against a bar of 0.35 and 1.76 for predicting no change", "least_change_taken_as_resolved": "0.95 eV"}, "conduction offset": {"bar": "missed, with a mean error in a change of 0.70 eV, against a bar of 0.35 and 1.42 for predicting no change", "least_change_taken_as_resolved": "0.95 eV"}}}, "known_limit": "Our DFT code often warns that a k-mesh, which is shifted off Γ, lacks the crystal's symmetry. For 107 bulk crystals with that warning, the HSE06 gaps were within 0.1 eV of VASP's. Its effect on the slabs is untested.", "warnings": ["The 4f electrons of Pr are held in the core, as for a trivalent atom, by pslibrary's PAW files with an added f projector that was set by agreement with VASP.", "In real Pr₂O₂S, 4f levels can lie inside this gap, which may then be narrower by over 1 eV, with a higher valence edge, and neither code has them.", "Nothing tests how far the two crystals would react in time, or whether this interface could be grown. Other faces, endings or oxygen contents can give very different values."], "substrate": {"formula": "MgCN2", "space_group": "R-3m", "lattice_lengths_A": [3.243, 3.243, 14.116], "face": "(01-12)", "cells_in_the_ending": 1, "outer_planes_before_relaxing": "N, MgC at 0.5 Å, N at 0.9 Å, N at 2.6 Å", "on_the_relaxed_bare_face": "each element's outermost atom lies at a depth of 0.0 Å for N, 0.3 Å for C and 0.5 Å for Mg", "hse06_gap_eV": 5.03, "r2scan_rvv10_gap_without_spin_orbit_coupling_eV": 4.21, "spin_orbit_coupling_included": false, "bare_ionisation_energy_eV": 6.16, "bare_electron_affinity_eV": 1.13}, "film": {"formula": "Pr2O2S", "space_group": "P-3m1", "lattice_lengths_A": [3.997, 3.997, 6.865], "face": "(01-11)", "cells_in_the_ending": 1, "outer_planes_before_relaxing": "O, PrS at 0.8 Å, Pr at 1.1 Å, O at 1.8 Å", "on_the_relaxed_bare_face": "each element's outermost atom lies at a depth of 0.0 Å for O, 0.5 Å for Pr and 0.5 Å for S", "note": "The lattice lengths are the unstrained crystal's, and the bare levels the strained film's.", "hse06_gap_eV": 3.88, "r2scan_rvv10_gap_without_spin_orbit_coupling_eV": 3.16, "spin_orbit_coupling_included": true, "bare_ionisation_energy_eV": 5.72, "bare_electron_affinity_eV": 1.85}, "fit": "2 cells of Pr₂O₂S(01-11) on 4 of MgCN₂(01-12), with [1-213] along [4-1-3-1], in 65.7 Å² and 172 atoms; the film is strained by +4.0% and +2.8% in the plane and −2.0% along its normal", "values": {"valence_offset_eV": 0.78, "conduction_offset_eV": -0.37, "work_of_separation_J_per_m2": 0.68, "shortest_distance_across_A": 2.02, "interface_dipole_eV": 0.35, "alignment": "straddling (type I), with the lower conduction edge in Pr₂O₂S and the higher valence edge in Pr₂O₂S"}, "standard_errors": {}, "definitions": {"valence_offset_eV": "The film's valence edge less the substrate's.", "conduction_offset_eV": "The film's conduction edge less the substrate's.", "work_of_separation_J_per_m2": "The energy to part the interface into two relaxed slabs, with the film still strained.", "shortest_distance_across_A": "The shortest distance between an atom of the substrate and one of the film.", "interface_dipole_eV": "How far joining raises the film's levels against the substrate's, from where a common vacuum level puts them."}, "search": ["the learned potential PET-MAD, with D3's dispersion, relaxed 32 placings, and has a work of separation of 0.65 J/m² for this one", "MgCN₂ ends, before relaxing and in one cell of its face, in N, MgC at 0.5 Å, N at 0.9 Å, N at 2.6 Å", "Pr₂O₂S ends, before relaxing and in one cell of its face, in O, PrS at 0.8 Å, Pr at 1.1 Å, O at 1.8 Å", "the potential has no spin, and was given La in place of Pr"], "other_endings": [], "bonding": "shortest distance across 2.02 Å (O–Mg, the film's atom first); contacts within 1.17 times their covalent radii and 0.7 Å of both atoms' shortest: O–Mg 1.5 per nm² at 2.02 Å, Pr–N 6.1 per nm² at 2.72–2.96 Å, Pr–C 1.5 per nm² at 3.06 Å, Pr–Mg 1.5 per nm² at 3.45 Å", "structure": {"cell_A": [[6.486, 5.064, 0.0], [-6.486, 5.064, 0.0], [0.0, 0.0, 50.4]], "symbols": "N Mg C N N Mg C N N Mg C N N Mg C N N Mg C N N Mg C N N Mg C N N Mg C N N Mg C N N Mg C N N Mg C N N Mg C N N Mg C N N Mg C N N Mg C N N Mg C N N Mg C N N Mg C N N Mg C N N Mg C N N Mg C N N Mg C N N Mg C N N Mg C N N Mg C N N Mg C N N Mg C N N Mg C N O Pr S Pr O O Pr S Pr O O Pr S Pr O O Pr S Pr O O Pr S Pr O O Pr S Pr O O Pr S Pr O O Pr S Pr O O Pr S Pr O O Pr S Pr O O Pr S Pr O O Pr S Pr O", "substrate_atoms": 112, "positions_from_the_learned_potential_A": [[-1.62, 7.54, 7.66], [-0.0, 8.85, 8.1], [-1.62, 6.38, 7.98], [-1.62, 5.2, 8.35], [-0.0, 8.62, 10.23], [4.86, 4.95, 10.59], [-3.24, 7.47, 10.64], [-3.24, 6.33, 11.06], [4.86, 4.58, 12.78], [-3.24, 5.98, 13.23], [-1.62, 8.51, 13.23], [-1.62, 7.37, 13.68], [-0.0, 5.62, 15.38], [-1.62, 7.01, 15.84], [-0.0, 9.55, 15.84], [3.24, 3.34, 16.29], [-1.62, 6.66, 17.99], [3.24, 2.99, 18.45], [-1.62, 5.52, 18.45], [4.86, 4.38, 18.9], [0.03, 7.76, 20.67], [4.87, 4.03, 21.08], [-3.26, 6.54, 21.16], [-3.29, 5.41, 21.65], [4.83, 3.81, 23.34], [-3.26, 5.3, 24.0], [-1.55, 7.7, 23.71], [-1.46, 6.54, 24.03], [1.62, 2.48, 7.66], [3.24, 3.78, 8.1], [1.62, 1.31, 7.98], [-4.86, 5.2, 8.35], [3.24, 3.56, 10.23], [1.62, 4.95, 10.59], [-0.0, 2.41, 10.64], [-0.0, 1.26, 11.06], [1.62, 4.58, 12.78], [-0.0, 0.91, 13.23], [1.62, 3.44, 13.23], [1.62, 2.3, 13.68], [-3.24, 5.62, 15.38], [1.62, 1.95, 15.84], [3.24, 4.48, 15.84], [0.0, 3.34, 16.29], [1.62, 1.59, 17.99], [0.0, 2.99, 18.45], [-4.86, 5.52, 18.45], [1.62, 4.38, 18.9], [3.25, 2.59, 20.67], [1.65, 4.04, 21.01], [0.01, 1.49, 21.11], [0.04, 0.35, 21.55], [1.64, 3.88, 23.23], [-0.04, 0.15, 23.68], [1.56, 2.73, 23.62], [1.51, 1.6, 24.06], [1.62, 7.54, 7.66], [-3.24, 3.78, 8.1], [1.62, 6.38, 7.98], [1.62, 5.2, 8.35], [-3.24, 3.56, 10.23], [-4.87, 4.95, 10.59], [-0.0, 7.47, 10.64], [-0.0, 6.33, 11.06], [-4.86, 4.58, 12.78], [-0.0, 5.98, 13.23], [1.62, 8.51, 13.23], [1.62, 7.37, 13.68], [3.24, 5.62, 15.38], [1.62, 7.01, 15.84], [-3.24, 4.48, 15.84], [0.0, 8.41, 16.29], [1.62, 6.66, 17.99], [0.0, 8.05, 18.45], [1.62, 5.52, 18.45], [-4.86, 4.38, 18.9], [-3.27, 2.69, 20.67], [-4.85, 4.1, 20.98], [-0.0, 6.58, 20.99], [-0.04, 5.41, 21.32], [-4.92, 3.92, 24.16], [0.05, 5.26, 23.39], [1.59, 7.78, 23.87], [1.63, 6.61, 23.61], [-1.62, 2.48, 7.66], [-0.0, 3.78, 8.1], [-1.62, 1.31, 7.98], [4.86, 5.2, 8.35], [-0.0, 3.56, 10.23], [-1.62, 4.95, 10.59], [3.24, 7.47, 10.64], [3.24, 6.33, 11.06], [-1.62, 4.58, 12.78], [3.24, 5.98, 13.23], [-1.62, 3.44, 13.23], [-1.62, 2.3, 13.68], [-0.0, 0.56, 15.38], [-1.62, 1.95, 15.84], [-0.0, 4.48, 15.84], [-3.24, 3.34, 16.29], [-1.62, 1.59, 17.99], [-3.24, 2.99, 18.45], [4.86, 5.52, 18.45], [-1.62, 4.38, 18.9], [-0.02, 2.63, 20.67], [-1.66, 4.05, 21.08], [3.26, 6.6, 21.04], [3.3, 5.44, 21.41], [-1.58, 3.78, 23.47], [3.24, 5.28, 23.57], [-1.6, 2.62, 23.88], [-1.65, 1.46, 24.29], [-2.35, 3.49, 42.74], [-1.38, 1.38, 42.25], [2.0, 5.76, 42.19], [-1.04, 5.19, 41.86], [-0.05, 3.1, 41.13], [4.79, 6.02, 39.95], [2.48, 6.39, 39.25], [-0.56, 5.8, 39.05], [-0.37, 2.68, 38.85], [-2.66, 3.08, 38.15], [2.19, 6.01, 36.87], [-0.1, 6.38, 36.15], [0.09, 3.27, 35.99], [-2.96, 2.69, 35.84], [4.47, 5.59, 35.12], [-0.42, 6.0, 33.84], [0.53, 3.83, 33.13], [-2.52, 3.25, 32.97], [4.16, 5.21, 32.81], [1.86, 5.57, 32.09], [0.25, 3.47, 30.8], [-2.06, 3.88, 30.09], [4.63, 5.82, 29.93], [1.59, 5.2, 29.7], [-0.71, 5.62, 29.05], [-2.42, 3.48, 27.84], [-1.39, 1.42, 27.07], [-1.19, 8.44, 26.87], [-1.02, 5.24, 26.74], [-0.01, 3.19, 26.43], [0.9, 0.96, 42.74], [-4.62, 3.91, 42.25], [-1.24, 8.29, 42.19], [2.21, 2.65, 41.86], [-3.29, 5.63, 41.13], [1.55, 8.55, 39.95], [-0.76, 8.93, 39.25], [2.68, 3.27, 39.05], [-3.61, 5.21, 38.85], [0.59, 0.55, 38.15], [-1.05, 8.55, 36.87], [3.14, 3.85, 36.15], [-3.16, 5.8, 35.99], [-6.21, 5.22, 35.84], [1.22, 8.12, 35.12], [2.83, 3.46, 33.84], [-2.71, 6.36, 33.13], [0.72, 0.72, 32.97], [0.91, 7.74, 32.81], [-1.38, 8.11, 32.09], [-3.0, 6.0, 30.81], [1.21, 1.32, 30.07], [1.39, 8.33, 29.92], [-1.65, 7.77, 29.71], [2.53, 3.04, 29.03], [0.94, 0.88, 27.78], [-4.66, 3.85, 27.0], [2.09, 5.78, 26.79], [2.2, 2.62, 26.68], [-3.26, 5.49, 26.05]], "relaxed_positions_A": [[-1.62, 7.54, 7.66], [-0.0, 8.85, 8.1], [-1.62, 6.38, 7.98], [-1.62, 5.2, 8.35], [-0.0, 8.62, 10.23], [4.86, 4.95, 10.59], [-3.24, 7.47, 10.64], [-3.24, 6.33, 11.06], [4.86, 4.58, 12.78], [-3.24, 5.98, 13.23], [-1.62, 8.51, 13.23], [-1.62, 7.37, 13.68], [0.0, 5.62, 15.38], [-1.62, 7.01, 15.84], [0.0, 9.55, 15.84], [3.24, 3.34, 16.29], [-1.62, 6.66, 17.99], [3.24, 2.99, 18.45], [-1.62, 5.52, 18.45], [4.86, 4.38, 18.9], [0.03, 7.76, 20.64], [4.87, 4.03, 21.09], [-3.27, 6.55, 21.13], [-3.31, 5.43, 21.63], [4.83, 3.82, 23.28], [-3.29, 5.39, 23.98], [-1.53, 7.72, 23.68], [-1.42, 6.56, 24.03], [1.62, 2.48, 7.66], [3.24, 3.78, 8.1], [1.62, 1.31, 7.98], [-4.86, 5.2, 8.35], [3.24, 3.56, 10.23], [1.62, 4.95, 10.59], [-0.0, 2.41, 10.64], [-0.0, 1.26, 11.06], [1.62, 4.58, 12.78], [0.0, 0.91, 13.23], [1.62, 3.44, 13.23], [1.62, 2.3, 13.68], [-3.24, 5.62, 15.38], [1.62, 1.95, 15.84], [3.24, 4.48, 15.84], [0.0, 3.34, 16.29], [1.62, 1.59, 17.99], [0.0, 2.99, 18.45], [-4.86, 5.52, 18.45], [1.62, 4.38, 18.9], [3.25, 2.61, 20.64], [1.65, 4.05, 21.03], [0.02, 1.48, 21.1], [0.04, 0.34, 21.55], [1.67, 3.95, 23.22], [-0.07, 0.16, 23.71], [1.54, 2.77, 23.58], [1.45, 1.64, 23.97], [1.62, 7.54, 7.66], [-3.24, 3.78, 8.1], [1.62, 6.38, 7.98], [1.62, 5.2, 8.35], [-3.24, 3.56, 10.23], [-4.87, 4.95, 10.59], [-0.0, 7.47, 10.64], [-0.0, 6.33, 11.06], [-4.86, 4.58, 12.78], [0.0, 5.98, 13.23], [1.62, 8.51, 13.23], [1.62, 7.37, 13.68], [3.24, 5.62, 15.38], [1.62, 7.01, 15.84], [-3.24, 4.48, 15.84], [0.0, 8.41, 16.29], [1.62, 6.66, 17.99], [0.0, 8.05, 18.45], [1.62, 5.52, 18.45], [-4.86, 4.38, 18.9], [-3.27, 2.7, 20.64], [-4.86, 4.08, 21.0], [-0.01, 6.58, 20.98], [-0.04, 5.41, 21.31], [-4.91, 3.97, 24.18], [0.08, 5.27, 23.42], [1.6, 7.85, 23.82], [1.63, 6.71, 23.44], [-1.62, 2.48, 7.66], [-0.0, 3.78, 8.1], [-1.62, 1.31, 7.98], [4.86, 5.2, 8.35], [-0.0, 3.56, 10.23], [-1.62, 4.95, 10.59], [3.24, 7.47, 10.64], [3.24, 6.33, 11.06], [-1.62, 4.58, 12.78], [3.24, 5.98, 13.23], [-1.62, 3.44, 13.23], [-1.62, 2.3, 13.68], [0.0, 0.56, 15.38], [-1.62, 1.95, 15.84], [0.0, 4.48, 15.84], [-3.24, 3.34, 16.29], [-1.62, 1.59, 17.99], [-3.24, 2.99, 18.45], [4.86, 5.52, 18.45], [-1.62, 4.38, 18.9], [-0.0, 2.62, 20.66], [-1.66, 4.05, 21.12], [3.27, 6.6, 21.01], [3.32, 5.45, 21.38], [-1.59, 3.8, 23.35], [3.22, 5.34, 23.6], [-1.61, 2.66, 23.8], [-1.66, 1.51, 24.24], [-2.37, 3.76, 42.56], [-1.41, 1.65, 42.07], [1.98, 6.04, 42.01], [-1.06, 5.46, 41.68], [-0.07, 3.38, 40.95], [4.76, 6.29, 39.77], [2.46, 6.67, 39.07], [-0.59, 6.08, 38.87], [-0.39, 2.95, 38.67], [-2.68, 3.35, 37.97], [2.17, 6.29, 36.69], [-0.13, 6.66, 35.97], [0.06, 3.55, 35.81], [-2.99, 2.97, 35.66], [4.44, 5.87, 34.94], [-0.44, 6.27, 33.66], [0.51, 4.11, 32.95], [-2.55, 3.53, 32.79], [4.13, 5.48, 32.63], [1.83, 5.85, 31.91], [0.21, 3.71, 30.62], [-2.1, 4.13, 29.97], [4.59, 6.07, 29.77], [1.55, 5.44, 29.56], [-0.74, 5.89, 28.93], [-2.44, 3.7, 27.7], [-1.43, 1.66, 26.95], [-1.24, 8.69, 26.71], [-1.07, 5.48, 26.67], [-0.07, 3.45, 26.17], [0.87, 1.23, 42.56], [-4.65, 4.19, 42.07], [-1.27, 8.57, 42.01], [2.18, 2.93, 41.68], [-3.31, 5.91, 40.95], [1.52, 8.82, 39.77], [-0.78, 9.2, 39.07], [2.66, 3.55, 38.87], [-3.64, 5.49, 38.67], [0.56, 0.82, 37.97], [-1.08, 8.82, 36.69], [3.11, 4.13, 35.97], [-3.18, 6.08, 35.81], [-6.23, 5.5, 35.66], [1.2, 8.4, 34.94], [2.8, 3.74, 33.66], [-2.74, 6.64, 32.95], [0.7, 1.0, 32.79], [0.89, 8.02, 32.63], [-1.41, 8.38, 31.91], [-3.05, 6.25, 30.63], [1.15, 1.58, 29.94], [1.35, 8.58, 29.76], [-1.7, 8.02, 29.57], [2.49, 3.3, 28.88], [0.85, 1.14, 27.63], [-4.7, 4.08, 26.94], [2.06, 6.02, 26.62], [2.14, 2.84, 26.59], [-3.31, 5.74, 25.97]], "largest_force_eV_per_A": 0.03}, "notes_on_the_results": {"warnings": ["In the slab of Pr₂O₂S, the elements' potentials have shifted from the bulk's by amounts that differ by 0.26 eV, and their mean places its edges."]}, "run_times": ["structure search with the learned potential PET-MAD and D3 (172 atoms): 638 s on 16 vCPUs (AMD EPYC).", "r²SCAN+rVV10 potentials and edges of a bulk crystal in our DFT code, 2 runs (4 to 5 atoms): 4 to 5 s each on 16 vCPUs (AMD EPYC).", "HSE06 band edges of a bulk crystal in our DFT code (4 atoms): 6 s on 16 vCPUs (AMD EPYC).", "HSE06 band edges of a bulk crystal in our DFT code (5 atoms): 16 s on 16 vCPUs (AMD EPYC).", "r²SCAN+rVV10 relaxation of a slab in our DFT code, 4 runs (60 to 172 atoms): 45 to 721 s each on 16 vCPUs (AMD EPYC, Intel Xeon).", "r²SCAN+rVV10 single point of a slab in our DFT code, 3 runs (60 to 172 atoms): 73 to 265 s each on 16 vCPUs (AMD EPYC, Intel Xeon)."]}